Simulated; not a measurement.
{"series": "Ordered monolayers: R–C≡CH → RCC* + ½ H₂; bare RuAl(110); 3.99 molecules per nm²", "what_changes": "the tail", "about": "These values are gathered from the members' own records, and the series may have further members that aren't given here. A pair of members is compared in the methods that have both. The methods disagree on it if two put it in opposite orders, each by more than any stated margin, and it's otherwise too close to tell if one is within that margin. Signs are counted likewise. A percentage is null where the mean size is within the margin. Agreement between methods doesn't show that they're right.", "quantities": [{"quantity": "the energy of the equation, per molecule, in eV", "methods_and_checks": ["Plane-wave PAW DFT in VASP 6.6.1, at 0 K with no vibrations. rev-vdW-DF2 relaxed the structures, and r²SCAN+rVV10, optB88-vdW and BEEF-vdW are single points on those. These calculations missed our marks against measured monolayers, as their changes of work function are off by 69 to 87%, mostly too negative, and their energies are unchecked. A second, harder search of 55 random layers found a packing over 0.1 eV lower for 3 of them, by up to 0.3 eV (16%). It moved their changes of work function, which depend strongly on the packing, by about 0.14 eV (12%) on average, and by up to 1.6 eV."], "members": [{"member": "R = butyl", "rev-vdW-DF2": -2.54, "r²SCAN+rVV10": -2.74, "optB88-vdW": -2.5, "BEEF-vdW": -2.02}, {"member": "R = phenyl", "rev-vdW-DF2": -2.58, "r²SCAN+rVV10": -2.76, "optB88-vdW": -2.55, "BEEF-vdW": -2.08}, {"member": "R = octyl", "rev-vdW-DF2": -2.87, "r²SCAN+rVV10": -3.07, "optB88-vdW": -2.97, "BEEF-vdW": -2.3}, {"member": "R = dodecyl", "rev-vdW-DF2": -3.22, "r²SCAN+rVV10": -3.42, "optB88-vdW": -3.45, "BEEF-vdW": -2.56}, {"member": "R = octadecyl", "rev-vdW-DF2": -3.7, "r²SCAN+rVV10": -3.91, "optB88-vdW": -4.15, "BEEF-vdW": -2.83}], "agreement": {"margin": 0.1, "all methods": {"on_each_member's_sign": {"agree": 5, "disagree": 0}, "on_each_pair's_order": {"agree": 9, "disagree": 0, "too_close_to_tell": 1}}, "r²SCAN+rVV10 against rev-vdW-DF2": {"on_each_member's_sign": {"agree": 5, "disagree": 0}, "on_each_pair's_order": {"agree": 9, "disagree": 0, "too_close_to_tell": 1}, "mean_difference": -0.198, "mean_absolute_difference_as_percent_of_the_mean_size": 6.6, "mean_absolute_difference_in_changes_between_members_as_percent_of_their_mean_size": 2.0}, "optB88-vdW against rev-vdW-DF2": {"on_each_member's_sign": {"agree": 5, "disagree": 0}, "on_each_pair's_order": {"agree": 9, "disagree": 0, "too_close_to_tell": 1}, "mean_difference": -0.142, "mean_absolute_difference_as_percent_of_the_mean_size": 5.7, "mean_absolute_difference_in_changes_between_members_as_percent_of_their_mean_size": 41.9}, "BEEF-vdW against rev-vdW-DF2": {"on_each_member's_sign": {"agree": 5, "disagree": 0}, "on_each_pair's_order": {"agree": 9, "disagree": 0, "too_close_to_tell": 1}, "mean_difference": 0.624, "mean_absolute_difference_as_percent_of_the_mean_size": 20.9, "mean_absolute_difference_in_changes_between_members_as_percent_of_their_mean_size": 29.7}}}, {"quantity": "the change of work function, in eV", "methods_and_checks": ["Plane-wave PAW DFT in VASP 6.6.1, at 0 K with no vibrations. rev-vdW-DF2 relaxed the structures, and r²SCAN+rVV10, optB88-vdW and BEEF-vdW are single points on those. These calculations missed our marks against measured monolayers, as their changes of work function are off by 69 to 87%, mostly too negative, and their energies are unchecked. A second, harder search of 55 random layers found a packing over 0.1 eV lower for 3 of them, by up to 0.3 eV (16%). It moved their changes of work function, which depend strongly on the packing, by about 0.14 eV (12%) on average, and by up to 1.6 eV."], "members": [{"member": "R = butyl", "rev-vdW-DF2": -0.76, "r²SCAN+rVV10": -0.79, "optB88-vdW": -0.72, "BEEF-vdW": -0.67}, {"member": "R = phenyl", "rev-vdW-DF2": -1.2, "r²SCAN+rVV10": -1.24, "optB88-vdW": -1.15, "BEEF-vdW": -1.08}, {"member": "R = octyl", "rev-vdW-DF2": -0.76, "r²SCAN+rVV10": -0.78, "optB88-vdW": -0.71, "BEEF-vdW": -0.65}, {"member": "R = dodecyl", "rev-vdW-DF2": -0.74, "r²SCAN+rVV10": -0.77, "optB88-vdW": -0.7, "BEEF-vdW": -0.65}, {"member": "R = octadecyl", "rev-vdW-DF2": -0.73, "r²SCAN+rVV10": -0.76, "optB88-vdW": -0.69, "BEEF-vdW": -0.64}], "agreement": {"margin": 0.3, "all methods": {"on_each_member's_sign": {"agree": 5, "disagree": 0}, "on_each_pair's_order": {"agree": 4, "disagree": 0, "too_close_to_tell": 6}}, "r²SCAN+rVV10 against rev-vdW-DF2": {"on_each_member's_sign": {"agree": 5, "disagree": 0}, "on_each_pair's_order": {"agree": 4, "disagree": 0, "too_close_to_tell": 6}, "mean_difference": -0.03, "mean_absolute_difference_as_percent_of_the_mean_size": 3.6, "mean_absolute_difference_in_changes_between_members_as_percent_of_their_mean_size": null}, "optB88-vdW against rev-vdW-DF2": {"on_each_member's_sign": {"agree": 5, "disagree": 0}, "on_each_pair's_order": {"agree": 4, "disagree": 0, "too_close_to_tell": 6}, "mean_difference": 0.044, "mean_absolute_difference_as_percent_of_the_mean_size": 5.3, "mean_absolute_difference_in_changes_between_members_as_percent_of_their_mean_size": null}, "BEEF-vdW against rev-vdW-DF2": {"on_each_member's_sign": {"agree": 5, "disagree": 0}, "on_each_pair's_order": {"agree": 4, "disagree": 0, "too_close_to_tell": 6}, "mean_difference": 0.1, "mean_absolute_difference_as_percent_of_the_mean_size": 11.9, "mean_absolute_difference_in_changes_between_members_as_percent_of_their_mean_size": null}}}]}